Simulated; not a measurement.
{"series": "Pairs of a vacancy of As with a defect on a site of Al in zinc-blende AlAs, at the charge 0", "what_changes": "the partner", "about": "These values are gathered from the members' own records, and the series may have further members that aren't given here. A pair of members is compared in the methods that have both. The methods disagree on it if two put it in opposite orders, each by more than any stated margin, and it's otherwise too close to tell if one is within that margin. Signs are counted likewise. A percentage is null where the mean size is within the margin. Agreement between methods doesn't show that they're right.", "quantities": [{"quantity": "the relaxation volume, in Å³", "methods_and_checks": ["Plane-wave PAW DFT, from supercells' stresses, with each method on its own lattice. Against measurements, and as a share of their mean size, HSE06 missed the volumes of 12 dopants in Si, Ge, GaAs and diamond by 20% on average, the pressure shifts of 16 levels in Si, Ge, GaAs and InP by 19%, and the traceless dipoles of 6 defects in Si and diamond by 26%, with every clear sign right. Most of those levels' shifts are largely the band's own. No other host was checked, and so no oxide or nitride."], "members": [{"member": "Be on a site of Al", "HSE06": -22.3, "DD-r²SCAN": -21.2, "r²SCAN": -21.3}, {"member": "Si on a site of Al", "HSE06": -24.0, "DD-r²SCAN": -22.5, "r²SCAN": -22.4}, {"member": "a vacancy of Al", "HSE06": -0.2, "DD-r²SCAN": 0.4, "r²SCAN": 0.2}], "agreement": {"margin": 0.7, "all methods": {"on_each_member's_sign": {"agree": 2, "disagree": 0, "too_close_to_tell": 1}, "on_each_pair's_order": {"agree": 3, "disagree": 0}}, "DD-r²SCAN against HSE06": {"on_each_member's_sign": {"agree": 2, "disagree": 0, "too_close_to_tell": 1}, "on_each_pair's_order": {"agree": 3, "disagree": 0}, "mean_difference": 1.07, "mean_absolute_difference_as_percent_of_the_mean_size": 6.9, "mean_absolute_difference_in_changes_between_members_as_percent_of_their_mean_size": 3.8}, "r²SCAN against HSE06": {"on_each_member's_sign": {"agree": 2, "disagree": 0, "too_close_to_tell": 1}, "on_each_pair's_order": {"agree": 3, "disagree": 0}, "mean_difference": 1.0, "mean_absolute_difference_as_percent_of_the_mean_size": 6.5, "mean_absolute_difference_in_changes_between_members_as_percent_of_their_mean_size": 5.0}}}]}